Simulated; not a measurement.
{"film": "amorphous In–Zn oxide (In:Zn = 1:2)", "defect": "an oxygen vacancy", "series": "Oxygen vacancies in amorphous In–Zn oxide (In:Zn = 1:2), from site to site", "method": "Plane-wave PAW DFT in our DFT code, at the one k-point (¼, ¼, ¼) and at the film's own fixed lattice. r²SCAN found the structures, with the middle of a smooth cutoff at 330 eV in the searches and then at 540 eV. HSE06, DD-PBE0 and HISS are single points at those structures, at 510 eV. DD-PBE0 has 1/ε∞ = 0.249 of exact exchange, by the film's calculated ε∞, and HISS is a double range-separated hybrid. An even number of electrons was relaxed without spin, and then tested for a lower magnetic state in r²SCAN, but in the hybrids only at saddles with a narrow gap. \"HSE06, relaxed\" is no single point, but has each structure converged again in HSE06. At each charge DFT relaxed starting structures about the site, and for a full shell that stayed there a learned potential proposed more. The lowest form at the site was taken, which needn't be the lowest in the cell. Where hops were searched, it then settled, step by step, into any lower minimum that it reaches with its electrons kept, either over less than 0.2 eV or, if that minimum is no hop away, by a way no higher than its lowest hop. Values are for the settled form unless they say otherwise. A vacancy lies at that O site of the perfect film which is left over when all O are matched to those by the least movement, so it can move while trapped electrons stay on some of the same metals. An ionised one often settles at another site, and its main level then includes that move. Annealing, which wasn't done, would let an ionised one find lower sites and the glass close up further about it, and so raise its levels. A hop moves an O or H by over 1.5 Å to another site, or changes what an H is bonded to. It keeps any trapped electrons at every minimum and saddle on its way, and in r²SCAN has a barrier back of at least 0.15 eV. Its barrier is r²SCAN's highest saddle over the start, with no zero-point energy or correction for images. Where it has several, those within 0.1 eV of that one were tested too, and some lower ones, as where its prefactor is large. Its rate adds the waiting time over any of them that lengthens the wait by a quarter or more in some method. An untested one may still be the slowest. A rate is along that one way, and counts no time in any minimum but the start. A hop's end may fall further. A single hop may be undone, so these aren't the activation energies of diffusion. Climbing-image nudged elastic bands (NEBs) ran towards the likeliest neighbouring minima. A saddle was sought at each hump, and any that converged was relaxed down both sides, until saddles, or NEBs with no hump, joined the two ends, or a few rounds had run. The lowest hops found are given, with each sort of end in turn. Rates are from harmonic transition-state theory with quantum modes and no thermal expansion, times Skodje and Truhlar's tunnelling factor for a parabolic barrier. A prefactor is one saddle's rate divided by exp(−barrier/kT), so it includes the zero-point energy, which the barrier leaves out. Every method's rate has r²SCAN's prefactor, in which any other mode within 15 cm⁻¹ of zero counts as 15. The modes are the whole cell's, at the lower cutoff. Structures and charges are r²SCAN's. In, Ga and Zn count as bonded to O within 2.65, 2.35 and 2.5 Å, and to H within 2.45, 2.2 and 2.25. A bond to O is broken or made if it passes that by 0.15 Å on both sides. Coordinates are in Å from the O, the vacant site, the H or the middle of two H.", "film's_making": "The film is modelled by 7 cubic, periodic and stoichiometric cells of 156 atoms, with no surface and no hydrogen of their own. A learned potential cooled each from a melt, at 10 K/ps from 1,900 to 700 K, at no pressure. 1 more of this film's cells was dropped for beginning to crystallise. r²SCAN relaxed the cells to zero pressure, though a cube keeps a shear stress of about 1 GPa, and aged them: it put a vacancy (neutral, and +2) or a proton at each O, or a hydride beside each metal atom, relaxed, undid that and relaxed again, and kept any form that was over 0.04 eV lower with no O–O or metal–metal bond. A wider search can still find lower ones. A sputtered or ALD film isn't made so, and its structure may differ.", "known_errors": "At 34 sites r²SCAN's search was repeated with twice the effort and another seed. Of their 50 lowest barriers, 37 stayed within 0.05 eV. The rest moved by a median of 24%, and three several-fold, mostly as the defect began in another form. At the full cutoff and with opposite finite differences, 12 hops' r²SCAN prefactors moved by 0.08 of a decade (root mean square; 20%), but the harmonic approximation itself wasn't tested. Converged again in cells eight times as large, in r²SCAN at the lower cutoff, 61 barriers moved by 0.10 eV (root mean square; 12% of their mean), and most where the defect rearranges the film widely. Nine more had saddles whose filled level lay over r²SCAN's conduction edge or within 0.3 eV of it, and at least four of those ionised. Even with their electrons kept at the defect, the nine fell by 25% on average (17% in HSE06 at those structures), and two by over 75%. At the same structures, 31 r²SCAN barriers differed in VASP by 0.05 eV (root mean square; 6%). Against the RPA at the same structures, 36 barriers of defects with H were on average 12% lower in r²SCAN, and 7 to 8% in HSE06 and DD-PBE0, while HISS's scattered by 12%. For 24 of bare vacancies, the root mean square difference was 5% in HSE06 and DD-PBE0, 10% in r²SCAN and 14% in HISS. ", "lab_check": "We found no measured barrier or rate that is known to be this defect's, so these values are unchecked. Models of films' anneals and transistors' drift that were built on like calculations have missed their tests against measurements.", "cell": {"atoms": "In24 Zn48 O84", "side_Å": 12.61, "film's_density_g/cm³": 6.17}, "site": "cell 6, site 146 (In2Zn2), an O that was chosen at random, apart from its cell's others", "charges": [{"charge": "+2", "start": {"vacant_O_site_in_the_perfect_film": {"its_metals_(and_how_many_O_each_has)": "Zn at 1.95 Å (4 O), Zn at 2.03 Å (4 O), In at 2.12 Å (5 O), In at 2.51 Å (5 O)", "Bader_charge_e": -1.3, "electron's_potential_energy_over_the_mean_at_O_eV": 0.2}}, "search": "12 relaxations at neighbouring places, 50 NEBs and 55 saddles, after pooling with another search in this cell", "hops": [{"hop": "the vacancy moves", "saddles_on_the_way": 5, "at_the_highest": "a rearrangement on the way", "film's_change": {"furthest_move": "Zn by 1.79 Å", "move_over_0.5_Å": "2 Zn, 6 O and 1 In", "bonds_broken": "2 In–O and 6 Zn–O", "bonds_made": "5 In–O and 6 Zn–O"}, "saddle": {"its_unstable_mode_moves_most": "O", "moving_O's_metals": "In at 2.08 Å (5 O), In at 2.12 Å (5 O)", "atoms_within_3.5_Å_of_the_moving_O_xyz": "O 0.00 0.00 0.00; In 1.55 1.13 -0.79; In -2.01 -0.66 -0.20; Zn 1.15 -2.01 -1.30; In -0.85 2.51 0.76; O -2.36 1.49 -0.30; O 2.32 -0.61 -1.75; O 1.16 2.90 0.36; O -1.88 -2.35 1.16; O -2.30 -1.05 -2.22", "imaginary_wavenumber_cm⁻¹": 140}, "end": {"metals_about_the_emptied_site": "InZn3"}, "end_over_the_start_eV": {"r²SCAN": 0.35, "HSE06": 0.33, "DD-PBE0": 0.33, "HISS": 0.31, "HSE06, relaxed": 0.33}, "barrier_eV": {"r²SCAN": 0.53, "HSE06": 0.53, "DD-PBE0": 0.53, "HISS": 0.55, "HSE06, relaxed": 0.53}, "barrier's_range_across_methods": {"eV": 0.02, "percent_of_their_mean": 4}, "zero-point_change_eV": -0.03, "other_saddles_that_slow_it": [{"over_r²SCAN's_highest_eV": {"r²SCAN": -0.06, "HSE06": -0.09, "DD-PBE0": -0.09, "HISS": -0.13}, "imaginary_wavenumber_cm⁻¹": 74, "zero-point_change_eV": 0.0, "prefactor_THz": {"100 °C": 1.6, "250 °C": 1.7, "400 °C": 1.7}}, {"over_r²SCAN's_highest_eV": {"r²SCAN": -0.06, "HSE06": -0.09, "DD-PBE0": -0.09, "HISS": -0.13}, "imaginary_wavenumber_cm⁻¹": 52, "zero-point_change_eV": 0.0, "prefactor_THz": {"100 °C": 1.4, "250 °C": 1.5, "400 °C": 1.5}}, {"over_r²SCAN's_highest_eV": {"r²SCAN": -0.08, "HSE06": -0.13, "DD-PBE0": -0.13, "HISS": -0.24}, "imaginary_wavenumber_cm⁻¹": 72, "zero-point_change_eV": 0.02, "prefactor_THz": {"100 °C": 1.2, "250 °C": 1.4, "400 °C": 1.4}}], "rates": {"100 °C": {"prefactor_THz": 7.5, "log10_of_the_rate_per_second": {"r²SCAN": 5.2, "HSE06": 5.5, "DD-PBE0": 5.4, "HISS": 5.4, "HSE06, relaxed": 5.5}, "range_in_decades": 0.3}, "250 °C": {"prefactor_THz": 7.1, "log10_of_the_rate_per_second": {"r²SCAN": 7.1, "HSE06": 7.3, "DD-PBE0": 7.3, "HISS": 7.4, "HSE06, relaxed": 7.4}, "range_in_decades": 0.3}, "400 °C": {"prefactor_THz": 6.9, "log10_of_the_rate_per_second": {"r²SCAN": 8.1, "HSE06": 8.3, "DD-PBE0": 8.3, "HISS": 8.4, "HSE06, relaxed": 8.4}, "range_in_decades": 0.3}}, "notes": ["Its rates count the other saddles given too, while the barrier and the prefactor beside them are those of r²SCAN's highest alone. A height over it is from single points at both saddles, as the search left them, with spin tested only at a narrow gap. Relaxed HSE06 takes HSE06's."]}, {"hop": "the vacancy moves", "saddles_on_the_way": 2, "film's_change": {"furthest_move": "O by 2.74 Å", "move_over_0.5_Å": "6 O, 3 Zn and 1 In", "bonds_broken": "4 In–O and 8 Zn–O", "bonds_made": "3 In–O and 6 Zn–O"}, "saddle": {"its_unstable_mode_moves_most": "O", "moving_O's_metals": "Zn at 1.81 Å (3 O), In at 2.06 Å (5 O), In at 2.29 Å (6 O)", "atoms_within_3.5_Å_of_the_moving_O_xyz": "O 0.00 0.00 0.00; Zn 0.36 -0.56 -1.68; In -0.43 -1.12 1.68; In -0.44 2.23 0.25; Zn -2.53 -0.14 -0.43; O -2.12 1.25 1.02; O 1.50 2.49 -0.53; O 0.84 -0.08 3.09; O -2.24 -2.32 0.19; O -0.86 2.53 -1.94; O 0.22 -2.39 -2.32; O 0.23 0.08 -3.45; O 0.54 -2.95 1.80", "imaginary_wavenumber_cm⁻¹": 79}, "end": {"metals_about_the_emptied_site": "In3Zn"}, "end_over_the_start_eV": {"r²SCAN": -0.02, "HSE06": -0.21, "DD-PBE0": -0.21, "HISS": -0.47, "HSE06, relaxed": -0.22}, "barrier_eV": {"r²SCAN": 1.13, "HSE06": 1.05, "DD-PBE0": 1.05, "HISS": 0.99}, "barrier's_range_across_methods": {"eV": 0.14, "percent_of_their_mean": 13}, "zero-point_change_eV": 0.02, "rates": {"100 °C": {"prefactor_THz": 12.0, "log10_of_the_rate_per_second": {"r²SCAN": -2.1, "HSE06": -1.1, "DD-PBE0": -1.1, "HISS": -0.3}, "range_in_decades": 1.9}, "250 °C": {"prefactor_THz": 14.0, "log10_of_the_rate_per_second": {"r²SCAN": 2.3, "HSE06": 3.1, "DD-PBE0": 3.0, "HISS": 3.6}, "range_in_decades": 1.3}, "400 °C": {"prefactor_THz": 16.0, "log10_of_the_rate_per_second": {"r²SCAN": 4.8, "HSE06": 5.3, "DD-PBE0": 5.3, "HISS": 5.8}, "range_in_decades": 1.0}}, "notes": ["At the saddle, a run in relaxed HSE06 failed."]}, {"hop": "the vacancy moves", "saddles_on_the_way": 2, "film's_change": {"furthest_move": "O by 2.60 Å", "move_over_0.5_Å": "2 O, 2 Zn and 1 In", "bonds_broken": "3 In–O and 2 Zn–O", "bonds_made": "1 In–O and 2 Zn–O"}, "saddle": {"its_unstable_mode_moves_most": "O", "moving_O's_metals": "Zn at 1.87 Å (4 O), In at 2.04 Å (5 O)", "atoms_within_3.5_Å_of_the_moving_O_xyz": "O 0.00 0.00 0.00; Zn -1.11 -0.73 -1.32; In 1.68 0.89 -0.74; O -2.66 -0.26 -0.02; In -2.09 -1.39 1.65; O 1.97 2.14 0.91; In -2.47 1.87 0.47; O -0.92 -0.40 3.10; In 1.19 -0.32 3.03; O 1.94 0.03 -2.65; O 3.33 -0.24 0.17; O -1.35 -0.22 -3.20", "imaginary_wavenumber_cm⁻¹": 83}, "end": {"metals_about_the_emptied_site": "In3"}, "end_over_the_start_eV": {"r²SCAN": 0.48, "HSE06": 0.3, "DD-PBE0": 0.3, "HISS": 0.04, "HSE06, relaxed": 0.29}, "barrier_eV": {"r²SCAN": 1.15, "HSE06": 1.06, "DD-PBE0": 1.07, "HISS": 1.0, "HSE06, relaxed": 1.05}, "barrier's_range_across_methods": {"eV": 0.15, "percent_of_their_mean": 14}, "zero-point_change_eV": 0.03, "rates": {"100 °C": {"prefactor_THz": 2.8, "log10_of_the_rate_per_second": {"r²SCAN": -3.0, "HSE06": -1.9, "DD-PBE0": -2.0, "HISS": -1.1, "HSE06, relaxed": -1.7}, "range_in_decades": 2.0}, "250 °C": {"prefactor_THz": 3.2, "log10_of_the_rate_per_second": {"r²SCAN": 1.5, "HSE06": 2.3, "DD-PBE0": 2.2, "HISS": 2.9, "HSE06, relaxed": 2.4}, "range_in_decades": 1.4}, "400 °C": {"prefactor_THz": 3.5, "log10_of_the_rate_per_second": {"r²SCAN": 4.0, "HSE06": 4.6, "DD-PBE0": 4.5, "HISS": 5.1, "HSE06, relaxed": 4.7}, "range_in_decades": 1.1}}}, {"hop": "the vacancy moves", "saddles_on_the_way": 2, "film's_change": {"furthest_move": "O by 2.42 Å", "move_over_0.5_Å": "4 O, 3 Zn and 1 In", "bonds_broken": "5 Zn–O", "bonds_made": "1 In–O and 3 Zn–O"}, "saddle": {"its_unstable_mode_moves_most": "O", "moving_O's_metals": "Zn at 1.90 Å (5 O), In at 2.01 Å (4 O), Zn at 2.44 Å (5 O)", "atoms_within_3.5_Å_of_the_moving_O_xyz": "O 0.00 0.00 0.00; Zn 1.62 -0.85 0.51; In -1.28 1.08 1.10; Zn -0.33 1.56 -1.85; Zn -0.33 -2.68 0.12; O 1.30 -2.19 -0.90; O -0.58 -0.35 -2.71; O -1.82 2.13 -0.65; Zn 1.10 -1.25 -2.62; Zn -2.17 -1.16 -2.00; O -0.01 1.96 2.53; O 2.70 0.25 1.74; O -3.28 -0.51 -0.39", "imaginary_wavenumber_cm⁻¹": 162}, "end": {"metals_about_the_emptied_site": "InZn3"}, "end_over_the_start_eV": {"r²SCAN": 1.22, "HSE06": 1.26, "DD-PBE0": 1.27, "HISS": 1.4, "HSE06, relaxed": 1.25}, "barrier_eV": {"r²SCAN": 1.46, "HSE06": 1.46, "DD-PBE0": 1.46, "HISS": 1.58, "HSE06, relaxed": 1.46}, "barrier's_range_across_methods": {"eV": 0.12, "percent_of_their_mean": 8}, "zero-point_change_eV": -0.03, "rates": {"100 °C": {"prefactor_THz": 18.0, "log10_of_the_rate_per_second": {"r²SCAN": -6.5, "HSE06": -6.4, "DD-PBE0": -6.5, "HISS": -8.0, "HSE06, relaxed": -6.4}, "range_in_decades": 1.6}, "250 °C": {"prefactor_THz": 17.0, "log10_of_the_rate_per_second": {"r²SCAN": -0.9, "HSE06": -0.8, "DD-PBE0": -0.9, "HISS": -2.0, "HSE06, relaxed": -0.8}, "range_in_decades": 1.2}, "400 °C": {"prefactor_THz": 16.0, "log10_of_the_rate_per_second": {"r²SCAN": 2.3, "HSE06": 2.3, "DD-PBE0": 2.3, "HISS": 1.4, "HSE06, relaxed": 2.3}, "range_in_decades": 0.9}}}]}, {"charge": "0", "start": {"vacant_O_site_in_the_perfect_film": {"its_metals_(and_how_many_O_each_has)": "Zn at 1.95 Å (4 O), Zn at 2.03 Å (4 O), In at 2.12 Å (5 O), In at 2.51 Å (5 O)", "Bader_charge_e": -1.3, "electron's_potential_energy_over_the_mean_at_O_eV": 0.2}, "trapped_electrons": {"of_the_highest_filled_level": "In with 3 O has 21% (and gains 0.74 e), Zn with 3 O has 16% (and gains 0.38 e)", "closest_of_those_metals": "In–Zn at 2.58 Å, against 2.99 in the perfect film"}}, "search": "13 relaxations at neighbouring places, 12 NEBs and 17 saddles", "ionising": "It can give electrons to the conduction band. In r²SCAN the lowest such way found has its top 0.42 eV over the start. That is only an upper bound, and has no rate, since the band lies well over its true edge at this k-point. That way is lower than any hop that was found at this charge, so in r²SCAN it would probably ionise first.", "hops": [{"hop": "the vacancy moves", "saddles_on_the_way": 1, "film's_change": {"furthest_move": "O by 3.42 Å", "move_over_0.5_Å": "2 O, 1 Zn and 1 In", "bonds_broken": "2 In–O and 4 Zn–O", "bonds_made": "2 In–O and 2 Zn–O"}, "saddle": {"its_unstable_mode_moves_most": "O", "moving_O's_metals": "Zn at 1.92 Å (5 O), In at 2.04 Å (4 O), Zn at 2.06 Å (4 O)", "atoms_within_3.5_Å_of_the_moving_O_xyz": "O 0.00 0.00 0.00; Zn 1.43 -1.17 0.53; In -1.40 0.92 1.17; Zn -0.50 0.94 -1.76; O -1.92 1.89 -0.65; O 0.99 -2.46 -0.91; O -0.89 -0.78 -2.75; In 1.83 2.21 -1.20; O 2.48 -0.14 1.89; Zn -0.54 -3.08 0.17; Zn 0.89 -1.51 -2.62; O -0.19 1.66 2.70", "imaginary_wavenumber_cm⁻¹": 128}, "end": {"trapped_electrons": {"of_the_highest_filled_level": "In with 3 O has 23% (and gains 0.80 e), Zn with 3 O has 11% (and gains 0.26 e)", "closest_of_those_metals": "In–Zn at 2.69 Å, against 3.08 in the perfect film"}, "metals_about_the_emptied_site": "InZn3"}, "end_over_the_start_eV": {"r²SCAN": 0.19, "HSE06": 0.23, "DD-PBE0": 0.23, "HISS": 0.32, "HSE06, relaxed": 0.23}, "barrier_eV": {"r²SCAN": 1.28, "HSE06": 1.56, "DD-PBE0": 1.61, "HISS": 2.07, "HSE06, relaxed": 1.55}, "barrier's_range_across_methods": {"eV": 0.79, "percent_of_their_mean": 49}, "zero-point_change_eV": -0.1, "rates": {"100 °C": {"prefactor_THz": 1300.0, "log10_of_the_rate_per_second": {"DD-PBE0": -6.6}}, "250 °C": {"prefactor_THz": 910.0, "log10_of_the_rate_per_second": {"DD-PBE0": -0.5}}, "400 °C": {"prefactor_THz": 790.0, "log10_of_the_rate_per_second": {"DD-PBE0": 2.8}}}, "notes": ["At the saddle, in r²SCAN, HSE06, HISS and relaxed HSE06, the highest filled level lies over the conduction edge or within 0.3 eV of it, so in a larger cell the band may take its electrons."]}]}], "note_on_the_runs": "A run of rough relaxations has up to four, with the time of all and the steps of the longest.", "run_times": ["rough r²SCAN relaxations of a search, in our DFT code, 7 runs (155 atoms): 28 to 303 s each on 8 vCPUs (AMD EPYC).", "rough r²SCAN bands, with their saddles and descents, in our DFT code, 62 runs (155 atoms): 101 to 1,658 s each on 8 vCPUs (AMD EPYC, AMD EPYC 9755, Intel Xeon).", "a rough r²SCAN saddle and its descents, in our DFT code, 2 runs (155 atoms): 302 to 307 s each on 4 vCPUs (AMD EPYC 9755).", "r²SCAN saddle search and single point, in our DFT code, 6 runs (155 atoms): 230 to 395 s each on 8 vCPUs (AMD EPYC, AMD EPYC 9755, Intel Xeon).", "single points in HSE06, DD-PBE0, HISS, with the search for lower states, in our DFT code, 8 runs (155 atoms): 35 to 63 s each on one H100.", "HSE06 saddle search and single point, in our DFT code, 2 runs (155 atoms): 32 to 34 s each on one H100.", "r²SCAN relaxation and single point, in our DFT code, 5 runs (155 atoms): 135 to 460 s each on 8 vCPUs (AMD EPYC, AMD EPYC 9755, Intel Xeon).", "HSE06 relaxation and single point, in our DFT code, 4 runs (155 atoms): 20 to 29 s each on one H100.", "the whole cell's rough r²SCAN force constants, by finite differences, in our DFT code, 10 runs (155 atoms): 144 to 170 s each on one H100.", "single points in HSE06, DD-PBE0, HISS, with the search for lower states, in our DFT code, 2 runs (155 atoms): 599 to 2,860 s each on 16 vCPUs (AMD EPYC).", "HSE06 saddle search and single point, in our DFT code, 2 runs (155 atoms): 867 to 1,172 s each on 16 vCPUs (AMD EPYC, Intel Xeon).", "HSE06 relaxation and single point, in our DFT code (155 atoms): 376 s on 16 vCPUs (AMD EPYC).", "single points in r²SCAN, HSE06, DD-PBE0, HISS, with the search for lower states, in our DFT code, 4 runs (155 atoms): 36 to 38 s each on one H100."]}